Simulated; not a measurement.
{"formula": "Ti3WIr2", "space_group": "Cmmm", "property": "Bader charges", "method": {"name": "r²SCAN, with Bader's analysis of the density", "program": "our DFT code", "known_error": "In our tests on over 100 crystals, our DFT code's and VASP's mean charges of an element differed by 0.01 e in the median, and by about 0.3 e at most, in perchlorates, where our DFT code's match a calculation with all the electrons."}, "notes": ["Sites are numbered by element in the order of the structure's list, and are given only where an element's atoms differ by 0.05 e or more.", "A Bader charge is not an oxidation state: in a salt it's usually smaller, and in an alloy it also counts how the atoms share the space.", "Our own script averages the atoms' charges, and gives any maximum of the density on a bond between two like atoms of a non-metal or metalloid to those atoms.", "Electrons between the atoms, as in an electride, count as an atom's unless the density has a maximum there.", "The values leave out spin–orbit coupling."], "structure": {"cell": {"a": 4.403, "b": 13.183, "c": 3.109}, "sites": [["Ti", "2a", 0, 0, 0], ["Ti", "4i", 0, 0.3357, 0], ["W", "2c", 0.5, 0, 0.5], ["Ir", "4j", 0, 0.1683, 0.5]], "relaxed_in": "r²SCAN", "starting_structure": "a guess, made by putting other elements into another crystal's structure, and relaxing or resizing it with learned potentials"}, "values": {"mean_charges_e": {"Ti": 1.43, "W": -0.87, "Ir": -1.71}, "charges_of_unlike_sites_e": {"Ti1": 1.37, "Ti2": 1.46}, "mean_basin_volumes_Å3": {"Ti": 9.1, "W": 19.6, "Ir": 21.7}}, "ground_state": {"method": "r²SCAN", "program": "our DFT code", "energy_above_hull_meV_per_atom": 0, "magnetic_order": "none"}, "run_times": {"this_property": ["Our DFT code, r²SCAN single point with Bader charges (6 atoms, 972 k-points): 24 s on 4 vCPUs (AMD EPYC)."]}}